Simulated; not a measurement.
{"formula": "FrLiPbO3", "space_group": "P2_1/m", "property": "orbital make-up of the electronic states", "method": {"name": "r²SCAN, with Löwdin's projections of the states", "program": "our DFT code", "known_error": "In our tests on 61 crystals, our DFT code and VASP agreed within 0.05 eV on a centre and 1 point on a share nine times in ten, but another choice of orbitals often changes a share by 10 to 60% of itself, and typically moves a centre by 0.1 eV, or by 0.3 for an early metal's d and 0.7 for a metal's p."}, "notes": ["Our DFT code projects the states on free atoms' orbitals, made orthogonal by Löwdin's method, and our own script averages over energy, so counts and shares are approximate.", "A shell's centre is the mean energy of the middle 80% of its filled states, over all its element's atoms, and its marks are the means around their 10% and 90% points. Its count includes its share of the bonds, so a formally empty shell has one too.", "What a shell has below the lowest energy that is counted, as in the 2s bands of N, O and F, is left out, so its count can be short.", "Energies are from the valence-band top, and states are counted down to −12 eV, or −17 for Pb 6s. A shell may have gaps between its marks, so its centre is a mean and needn't be a level. Weight in a distant band can pull a mark far out, and the centre too.", "The shares of the highest filled and the lowest empty state are means over any states that are degenerate with them. Those within 0.3 eV can differ, since a flatter band nearby can outweigh that state.", "The rest of the states lies in shells that aren't named, such as most elements' outer s, or in no orbital, as between the atoms. At the lowest empty state it is so large that the named shells are a poor description. Most metals' empty p shells aren't projected on, so their neighbours' counts and shares take in part of that weight.", "These states are calculated without spin–orbit coupling, which would split Pb 6p.", "The remaining notes are on the crystal's structure and ground state.", "Nearly all the compounds of Fr from which the hull is built are copies of like elements' compounds, so a missing competing phase is likelier than usual.", "The gap in r²SCAN is typically 20 to 30% too narrow, by our tests."], "values": {"filled_shells": {"Pb 6s": {"electrons_per_atom": 1.0, "centre_eV": -6.46, "lower_mark_eV": -7.5, "upper_mark_eV": -5.4}, "Pb 6p": {"electrons_per_atom": 0.9, "centre_eV": -2.69, "lower_mark_eV": -4.0, "upper_mark_eV": -1.6}, "O 2p": {"electrons_per_atom": 5.1, "centre_eV": -1.26, "lower_mark_eV": -4.0, "upper_mark_eV": -0.2}}, "shares_within_0.3_eV_of_the_valence_band_top_percent": {"O 2p": 95, "the rest": 5}, "shares_within_0.3_eV_of_the_conduction_band_bottom_percent": {"O 2p": 45, "Pb 6s": 19, "the rest": 35}, "shares_of_the_highest_filled_state_percent": {"O 2p": 96, "the rest": 4}, "shares_of_the_lowest_empty_state_percent": {"O 2p": 41, "Pb 6s": 18, "the rest": 41}}, "structure": {"cell": {"a": 7.892, "b": 3.549, "c": 8.249, "beta": 113.99}, "sites": [["Fr", "2e", 0.2311, 0.25, 0.2711], ["Li", "2e", 0.0789, 0.25, 0.5948], ["Pb", "2e", 0.6851, 0.25, 0.1469], ["O", "2e", 0.1443, 0.25, 0.8553], ["O", "2e", 0.5154, 0.25, 0.865], ["O", "2e", 0.8247, 0.25, 0.4239]], "relaxed_in": "r²SCAN", "starting_structure": "a guess, made by putting other elements into another crystal's structure, with its cell estimated from like compounds, by learned potentials and a fit to DFT's volumes"}, "ground_state": {"method": "r²SCAN", "program": "our DFT code", "energy_above_hull_meV_per_atom": 12, "magnetic_order": "none"}, "run_times": {"this_property": ["Our DFT code, r²SCAN single point with density of states (12 atoms, 112 k-points, 1,024-point k-mesh for the density of states): 48 s on 16 vCPUs (Intel Xeon)."]}}